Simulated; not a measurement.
{"formula": "V3Mn8Ga", "space_group": "P3m1", "property": "orbital make-up of the electronic states", "method": {"name": "r²SCAN, with Löwdin's projections of the states", "program": "our DFT code", "known_error": "In our tests on 61 crystals, our DFT code and VASP agreed within 0.05 eV on a centre and 1 point on a share nine times in ten, but another choice of orbitals often changes a share by 10 to 60% of itself, and typically moves a centre by 0.1 eV, or by 0.3 for an early metal's d and 0.7 for a metal's p."}, "notes": ["Our DFT code projects the states on free atoms' orbitals, made orthogonal by Löwdin's method, and our own script averages over energy, so counts and shares are approximate.", "A shell's centre is the mean energy of the middle 80% of its filled states, over all its element's atoms, and its marks are the means around their 10% and 90% points. Its count includes its share of the bonds, so a formally empty shell has one too.", "Energies are from the Fermi level, and states are counted down to −12 eV, or −17 for V 3d, Ga 4s and Ga 4p. A shell may have gaps between its marks, so its centre is a mean and needn't be a level. Weight in a distant band can pull a mark far out, and the centre too.", "Densities of states are of both spins, and are converged to about 5%, except beside narrow peaks and in dips. Those at the Fermi level are averaged over about 0.1 eV, so beside a steep edge they take in its tail.", "The rest of the states lies in shells that aren't named, such as most elements' outer s, or in no orbital, as between the atoms. Most metals' empty p shells aren't projected on, so their neighbours' counts and shares take in part of that weight.", "The remaining notes are on the crystal's structure and ground state.", "r²SCAN can give a metal moments that are too large, or that the real one lacks, and can choose the wrong order."], "values": {"filled_shells": {"V 3d": {"electrons_per_atom": 3.9, "centre_eV": -1.74, "lower_mark_eV": -3.8, "upper_mark_eV": -0.4}, "Mn 3d": {"electrons_per_atom": 5.8, "centre_eV": -2.57, "lower_mark_eV": -4.2, "upper_mark_eV": -0.7}, "Ga 4s": {"electrons_per_atom": 1.3, "centre_eV": -7.27, "lower_mark_eV": -8.8, "upper_mark_eV": -2.7}, "Ga 4p": {"electrons_per_atom": 2.8, "centre_eV": -3.58, "lower_mark_eV": -5.8, "upper_mark_eV": -1.1}}, "states_at_the_fermi_level_per_eV_per_atom": 0.72, "mean_states_per_eV_per_atom_in_ranges_from_the_fermi_level": {"−1.5 to 0 eV": 1.05, "−0.3 to 0 eV": 0.86, "0 to 0.3 eV": 0.75, "0 to 1.5 eV": 1.02}, "shares_at_the_fermi_level_percent": {"Mn 3d": 56, "V 3d": 31, "Ga 4p": 2, "the rest": 10}, "states_at_the_fermi_level_per_eV_per_atom_of_its_element": {"V 3d": 0.9, "Mn 3d": 0.6, "Ga 4s": 0.034, "Ga 4p": 0.15}}, "structure": {"cell": {"a": 4.916, "c": 7.606}, "sites": [["V", "1a", 0, 0, 0], ["V", "1a", 0, 0, 0.385], ["V", "1b", "1/3", "2/3", 0.5098], ["Mn", "1c", "2/3", "1/3", 0.4337], ["Mn", "1c", "2/3", "1/3", 0.9385], ["Mn", "3d", 0.4933, 0.5067, 0.1892], ["Mn", "3d", 0.8388, 0.1612, 0.686], ["Ga", "1b", "1/3", "2/3", 0.8759]], "relaxed_in": "r²SCAN", "starting_structure": "a guess, made by putting other elements into a structure that a learned potential had relaxed, and scaling its cell"}, "ground_state": {"method": "r²SCAN", "program": "our DFT code", "energy_above_hull_meV_per_atom": 261, "magnetic_order": "ferrimagnetic"}, "notes_on_the_results": {"notes": ["Within 1.5 eV of the Fermi level the density of states, per eV and atom and averaged over about 0.1 eV, is highest (1.40) at +1.30 eV. Within 1.5 eV of the Fermi level it is lowest (0.67) at +0.05 eV."]}, "run_times": {"this_property": ["Our DFT code, r²SCAN single point with density of states (12 atoms, 320 k-points, 2,304-point k-mesh for the density of states, spin-polarised): 93 s on 16 vCPUs (AMD EPYC)."]}}